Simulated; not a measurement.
{"title": "Diffusion of Br through AuAl₂, as an interstitial", "series": ["Br in intermetallic compounds, between the sites", "Light impurities in AuAl₂, between the sites"], "method": "Plane-wave PAW DFT in VASP 6.6.1, in a neutral periodic cell of the ideal crystal, of fixed size, with no spin–orbit coupling. The supercells have no spin, though PBEsol tested the guest's main structures for a moment. The learned potentials PET-MAD-S 1.6 and PET-OMat-S 1.0 proposed structures and shaped the optimiser's steps, and give none of the values. r²SCAN relaxed them with quicker settings: a coarse 2×2×2 k-mesh, a smearing of 0.2 eV, a cutoff of 400 eV, and softer PAW datasets, some with fewer semicore shells. Those also gave the guest's force constants, by central differences with the host held still. Its final energies are single points at 500 eV, with the recommended or harder datasets, on a 5×5×5 mesh in the coarse mesh's density (Harris's energy), extrapolated from a smearing of 0.1 eV to none. For those each structure was given any symmetry that it had within 0.1 Å, and stretched to those datasets' lattice, which was relaxed at 800 eV. r²SCAN+rVV10, PBEsol and RPBE gave single points at those structures on the coarse mesh, stretched to each one's own lattice (for r²SCAN+rVV10 only to first order, by the pressure), and take r²SCAN's correction for the mesh and its force constants. Each relaxed its own gases and elements.", "search": "Between them the potentials found 19 forms and tried 129 paths. r²SCAN's runs on those that could matter numbered 35 for single points, 5 for relaxations and 9 for searches for saddles. Each new saddle that converged was followed down to its ends. Twenty random cases were searched again, harder and from another seed but with the same potentials. They gave no path that was over 0.02 eV (1%) lower. The guest may push out a host atom that stays near, but the crystal has no other defect. In a real film, grain boundaries are often much faster than the lattice.", "definitions": "A migration barrier is the highest saddle of the lowest path found on which the guest can travel without end in those directions, over its lowest form. Directions are on the conventional cell's three axes. The diffusivity is a lone interstitial's, from harmonic transition-state theory for each hop found, summed over the crystal's network of them. It counts only the guest's own vibrations, and leaves out the host's, tunnelling, recrossing, expansion, melting and changes of phase. The theory fails where a barrier is under a few kT, and an error of 0.1 eV is 0.75 decades at 400 °C. The activation energy and D₀ are those of the tangent to ln D against 1/kT. The permeability is the interstitials' steady flux times a film's thickness, with 1 bar of each named gas on one side and no guest on the other. It assumes a dilute solution, surfaces in equilibrium with the gases, and that no compound of the guest forms, so under a reactive gas it's only a coefficient, to be scaled down to the guest's real activity. A relaxation volume is the defect's swelling of the crystal at a fixed shape: the rise in the cell's pressure times its volume, over the bulk modulus for an even scaling of the perfect crystal. A free crystal's can differ much where the crystal is anisotropic or its atoms shift under pressure, and a small one even in sign. The strain energy is roughly what the even swelling would release, and hasn't been taken off.", "known_errors": "We found no sound measurement for this sort of guest and host, so these values are unchecked. In tests, a still finer mesh moved barriers by up to 0.04 eV (3%) in eight cases, harder datasets at 600 eV by up to 0.01 eV (1%) in six, and a self-consistent density by as much in five. The fine mesh's own correction can be 0.2 eV (about 10%), so the path that the coarse one chose may not be quite the lowest. The cell's size wasn't tested. Relaxation volumes come from the coarse mesh, and were up to 12% off for five interstitials, and probably about 20% for copper's vacancy, though one doubtful test gave 50%. A hop that seemed to lie well under the highest had only one single point, which can miss its top.", "doubts": ["Some of these results are doubtful; see the notes after them."], "host": {"name": "AuAl₂", "structure": "fluorite", "space_group": "Fm-3m (225)", "r²SCAN lattice constants, Å": [6.005, 6.005, 6.005], "r²SCAN bulk modulus, under a uniform stretch with no relaxation, GPa": 119, "supercell": "96 sites, about 12 Å or more from their images", "formation energy, eV per atom": {"r²SCAN": -0.49, "r²SCAN+rVV10": -0.47, "PBEsol": -0.46, "RPBE": -0.42}, "r²SCAN mean Bader charges, e": {"Au": -3.61, "Al": 1.81}}, "traps": "In r²SCAN, the Al vacancy binds this guest by 2.54 eV. In r²SCAN, the Au vacancy binds this guest by 3.26 eV. With vacancies in equilibrium, r²SCAN has at most about 10^-4 of the guests as interstitials at 400 °C. So a measured diffusivity would be that much lower, unless the guest moves faster with vacancies, which wasn't calculated. Such traps lower the effective diffusivity, but not the steady permeation by interstitials.", "values": {"migration barrier in all three dimensions, eV": {"static": {"r²SCAN": 0.77, "r²SCAN+rVV10": 0.77, "PBEsol": 0.57, "RPBE": 0.53}, "with zero-point energies": {"r²SCAN": 0.77, "r²SCAN+rVV10": 0.77, "PBEsol": 0.57, "RPBE": 0.53}}, "agreement": "r²SCAN, r²SCAN+rVV10, PBEsol and RPBE put the lowest static barrier from 0.53 to 0.77 eV, a spread of 31% of r²SCAN's value.", "diffusivity": {"log₁₀ D, with D in m²/s": {"100 °C": {"r²SCAN": -17.5, "r²SCAN+rVV10": -17.5, "PBEsol": -14.8, "RPBE": -14.2}, "400 °C": {"r²SCAN": -13.0, "r²SCAN+rVV10": -13.0, "PBEsol": -11.5, "RPBE": -11.1}, "800 °C": {"r²SCAN": -10.9, "r²SCAN+rVV10": -10.9, "PBEsol": -9.9, "RPBE": -9.7}}, "activation energy at 400 °C, eV": {"r²SCAN": 0.75, "r²SCAN+rVV10": 0.75, "PBEsol": 0.56, "RPBE": 0.51}, "log₁₀ D₀ at 400 °C, with D₀ in m²/s": {"r²SCAN": -7.3, "r²SCAN+rVV10": -7.3, "PBEsol": -7.3, "RPBE": -7.3}}, "log₁₀ of the permeability, in atoms m⁻¹ s⁻¹": {"under Br₂": {"100 °C": {"r²SCAN": -33.0, "r²SCAN+rVV10": -30.9, "PBEsol": -27.7, "RPBE": -32.5}, "400 °C": {"r²SCAN": -10.4, "r²SCAN+rVV10": -9.2, "PBEsol": -7.5, "RPBE": -10.1}, "800 °C": {"r²SCAN": 0.1, "r²SCAN+rVV10": 0.9, "PBEsol": 2.0, "RPBE": 0.3}}, "under HBr and H₂": {"100 °C": {"r²SCAN": -40.7, "r²SCAN+rVV10": -38.5, "PBEsol": -35.3, "RPBE": -39.4}, "400 °C": {"r²SCAN": -14.9, "r²SCAN+rVV10": -13.6, "PBEsol": -11.9, "RPBE": -14.1}, "800 °C": {"r²SCAN": -2.8, "r²SCAN+rVV10": -2.0, "PBEsol": -0.9, "RPBE": -2.4}}}}, "the lowest form, in r²SCAN": {"form": "The guest lies 0.76 Å from the nearest site, which is one of Au. Site with no atom of its own within 0.7 Å: Au (0.8 Å from the guest). An atom of Au (3.2 Å from the guest) lies off the sites, or shares one.", "guest's nearest atoms' distances, Å": {"Al": [2.64, 2.64, 2.64, 2.64], "Au": [3.2]}, "guest's Bader charge, e": -1.04, "guest's Bader volume, Å³": 29.0, "quanta of the guest's vibrations, meV": [12, 12, 17], "relaxation volume, Å³": 28.1, "strain energy of the fixed cell, eV": 0.17, "atoms around the guest (x y z from it, Å)": "Al -1.02 1.72 1.72; Al -1.02 -1.72 1.72; Al -1.02 1.72 -1.72; Al -1.02 -1.72 -1.72; Au 3.20 0.00 0.00; Al 2.46 1.72 1.72; Al 2.46 -1.72 1.72; Al 2.46 1.72 -1.72; Al 2.46 -1.72 -1.72"}, "the highest saddle for travel in all three dimensions, in r²SCAN": {"on a hop in which": "an atom of Al moves 1.56 Å, the guest moves 1.13 Å and an atom of Al moves 1.03 Å", "form": "The guest lies 1.64 Å from the nearest site, which is one of Al. Sites with no atom of their own within 0.7 Å: Al (1.6 Å from the guest), Al (1.8 Å from the guest). An atom of Al (2.4 Å from the guest) lies off the sites, or shares one. An atom of Al (2.4 Å from the guest) lies off the sites, or shares one.", "guest's nearest atoms' distances, Å": {"Al": [2.41, 2.41, 2.97, 3.08, 3.12], "Au": [2.66, 2.69]}, "guest's Bader charge, e": -0.81, "guest's Bader volume, Å³": 22.9, "quanta of the guest's vibrations across the path, meV": [14, 27], "relaxation volume, Å³": 28.7, "strain energy of the fixed cell, eV": 0.18, "atoms around the guest (x y z from it, Å)": "Al -1.12 -0.07 2.14; Al 0.06 -1.24 -2.07; Au -2.38 1.17 0.17; Au 1.20 -2.40 0.02; Al -0.60 2.51 -1.48; Al 2.52 -0.63 1.64; Al 2.66 -0.62 -1.51; Al -0.60 2.61 1.67; Au 0.99 0.92 -3.02; Au 0.94 0.95 3.15"}, "path": {"about": "These hops can be repeated without end, with any steps between forms that differ by under 0.35 Å, which are taken to have no barrier and aren't listed. Energies here are r²SCAN's with the quicker settings, which can be 0.1 eV or more off, over form A, which is the lowest. A form with no energy wasn't fully relaxed in DFT, and its shape may be a learned potential's. A is in none of these hops, so the barrier includes their forms' height over it, and reaching them from A may cost more.", "forms": {"A": {"energy, eV": 0.0, "form": "The guest lies 0.76 Å from the nearest site, which is one of Au. Site with no atom of its own within 0.7 Å: Au (0.8 Å from the guest). An atom of Au (3.2 Å from the guest) lies off the sites, or shares one.", "guest's nearest atoms' distances, Å": {"Al": [2.64, 2.64, 2.64, 2.64], "Au": [3.2]}}, "B": {"energy, eV": 0.31, "form": "The guest lies 0.77 Å from the nearest site, which is one of Al. Site with no atom of its own within 0.7 Å: Al (0.8 Å from the guest). An atom of Al (3.0 Å from the guest) lies off the sites, or shares one.", "guest's nearest atoms' distances, Å": {"Au": [2.58, 2.8, 2.8], "Al": [2.69, 2.69, 3.03, 3.05]}}, "C": {"energy, eV": 0.57, "form": "The guest lies 1.63 Å from the nearest site, which is one of Al. Sites with no atom of their own within 0.7 Å: Al (1.6 Å from the guest), Al (1.8 Å from the guest). An atom of Al (2.4 Å from the guest) lies off the sites, or shares one. An atom of Al (2.4 Å from the guest) lies off the sites, or shares one.", "guest's nearest atoms' distances, Å": {"Al": [2.41, 2.42, 2.97, 3.08, 3.11], "Au": [2.66, 2.69]}}}, "hops": [{"from": "B", "to": "C", "in which": "an atom of Al moves 1.56 Å, the guest moves 1.13 Å and an atom of Al moves 1.03 Å", "top, eV": 0.57}, {"from": "C", "to": "B", "in which": "an atom of Al moves 1.56 Å, the guest moves 1.13 Å and an atom of Al moves 1.03 Å", "top, eV": 0.57}]}, "notes_on_the_results": {"doubts": ["In the lowest interstitial at least one of the host's atoms has left its own site, which may take a high barrier. The values assume that such an atom stays near, though it may go off altogether and leave the guest with a vacancy. By the quicker settings, the guest in the undisturbed crystal lies about 1.1 eV higher, and would have a higher solution energy, a stronger binding to vacancies and perhaps a lower barrier, by up to that much.", "With the quicker settings, which chose the path, r²SCAN's barrier was 0.57 eV."]}, "run_times": ["a perfect crystal, relaxed in r²SCAN in VASP, 4 runs (1 to 3 atoms): 50 to 234 s each on 32 vCPUs (AMD EPYC, Intel Xeon).", "a perfect crystal, relaxed in PBEsol in VASP, 3 runs (1 to 3 atoms): 27 to 57 s each on 32 vCPUs (AMD EPYC).", "a perfect crystal, relaxed in RPBE in VASP, 3 runs (1 to 3 atoms): 27 to 71 s each on 32 vCPUs (AMD EPYC).", "a perfect crystal, relaxed in r²SCAN+rVV10 in VASP, 3 runs (1 to 3 atoms): 52 to 129 s each on 32 vCPUs (AMD EPYC).", "a reference gas, relaxed in r²SCAN in VASP, with its vibrations, 3 runs (2 atoms): 171 to 225 s each on 16 vCPUs (AMD EPYC).", "a reference gas, relaxed in PBEsol in VASP, with its vibrations, 3 runs (2 atoms): 78 to 195 s each on 16 vCPUs (AMD EPYC).", "a reference gas, relaxed in RPBE in VASP, with its vibrations, 3 runs (2 atoms): 80 to 177 s each on 16 vCPUs (AMD EPYC).", "a reference gas, relaxed in r²SCAN+rVV10 in VASP, with its vibrations, 3 runs (2 atoms): 389 to 766 s each on 16 vCPUs (AMD EPYC).", "single points in r²SCAN and r²SCAN+rVV10 in VASP, with Bader charges by critic2, and r²SCAN's levels on the fine mesh, 5 runs (96 to 97 atoms): 1,192 to 5,684 s each on 32 vCPUs (AMD EPYC, Intel Xeon).", "a PBEsol single point in VASP, on the coarse mesh, 5 runs (96 to 97 atoms): 252 to 454 s each on 16 vCPUs (AMD EPYC, Intel Xeon).", "a RPBE single point in VASP, on the coarse mesh, 5 runs (96 to 97 atoms): 313 to 680 s each on 16 vCPUs (AMD EPYC).", "a search for forms and paths with the learned potential PET-MAD-S 1.6, which only proposes structures (97 atoms): 704 s on 8 vCPUs (AMD EPYC).", "a search for forms and paths with the learned potential PET-OMat-S 1.0, which only proposes structures (97 atoms): 669 s on 8 vCPUs (AMD EPYC).", "the choice of the next runs, with any further paths from the learned potential PET-MAD-S 1.6, 14 runs: 2 to 194 s each on 4 vCPUs (AMD EPYC, Intel Xeon).", "a r²SCAN single point in VASP, to screen a proposed structure, 35 runs (97 atoms): 227 to 616 s each on 16 vCPUs (AMD EPYC, Intel Xeon).", "a r²SCAN relaxation in VASP, with the guest's force constants, 5 runs (97 atoms): 850 to 3,550 s each on 32 vCPUs (AMD EPYC, Intel Xeon).", "a r²SCAN search for a saddle in VASP, with the guest's force constants and a descent to its ends, 8 runs (97 atoms): 762 to 3,701 s each on 32 vCPUs (AMD EPYC, Intel Xeon).", "a r²SCAN search for a saddle in VASP, from an elastic band, with the guest's force constants and a descent to its ends (97 atoms): 883 s on 32 vCPUs (AMD EPYC).", "PBEsol single points in VASP, with and without spin, 2 runs (97 atoms): 774 to 789 s each on 16 vCPUs (AMD EPYC, Intel Xeon)."]}